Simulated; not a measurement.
{"material": "Pnma SrGd₂O₄(001) on R3m InSe(0001)", "family": "junctions of semiconductors and insulators", "design": {"substrate": "InSe R3m", "film": "SrGd2O4", "fit": 1}, "method": "One abrupt interface between two stoichiometric slabs in vacuum, at 0 K, with the film strained to the substrate. Indices are on the axes of each space group's standard setting. Each crystal was relaxed beforehand in r²SCAN+rVV10 in VASP. The learned potential PET-MAD ranked its faces and endings, and with D3 chose the arrangement, and but for magnetic metals and some other magnets set the film's thinning and inner displacements and each slab's far face, which DFT holds as they are. r²SCAN+rVV10 in our DFT code (PAW, 480 eV, dipole correction) relaxed up to 6 Å on each side of the interface, and the same atoms of each slab alone, for up to three pairs of endings. The values are those of the pair with the highest work of separation less the cost of its two cuts, which is the potential's less what the bare slabs gain in DFT. Band edges are those of the unstrained bulk crystals in HSE06, plus any spin–orbit shift from r²SCAN in VASP, lined up by the atoms' potentials in each slab's middle, and followed to the interface along any field there.", "check_against_measurements": {"summary": "The valence offsets were compared with published measurements on 103 pairs, whatever face was measured, and the conduction offsets on 40, many of them derived from measured gaps. They were 0.91 and 0.93 eV off (root mean square). Half of the valence offsets were within 0.38 eV, but 19 missed by over 1 eV, and the worst by 3.9 eV. Sorted afterwards, those with a face that is said to be made neutral by a partly filled plane, or with a warning of a field, did no better than predicting no change, and those with a gap of over 6 eV were about 1.2 eV off. The work and the dipole are unchecked. About a fifth of the library was added after this comparison: most of its magnets, ordered alloys and semimetals, every crystal of over 24 atoms, and those with Pr, Nd or a noble gas.", "properties": {"valence offset": {"bar": "missed, with a mean error in a change of 0.92 eV, against a bar of 0.35 and 1.76 for predicting no change", "least_change_taken_as_resolved": "0.95 eV"}, "conduction offset": {"bar": "missed, with a mean error in a change of 0.70 eV, against a bar of 0.35 and 1.42 for predicting no change", "least_change_taken_as_resolved": "0.95 eV"}}}, "known_limit": "Where our DFT code holds a lanthanide's 4f shell in the core, it uses pslibrary's PAW files with an added f projector. That projector was set by agreement with VASP, so a repeat in VASP isn't wholly independent. Our DFT code often warns that a k-mesh, which is shifted off Γ, lacks the crystal's symmetry. For 107 bulk crystals with that warning, the HSE06 gaps were within 0.1 eV of VASP's. Its effect on the slabs is untested.", "warnings": ["The 4f electrons of Gd are held in the core, as for a trivalent atom, by pslibrary's PAW files with an added f projector that was set by agreement with VASP.", "Only those faces of SrGd₂O₄ that have small cells were tried, so it may have one of lower energy.", "Nothing tests how far the two crystals would react in time, or whether this interface could be grown. Other faces, endings or oxygen contents can give very different values."], "substrate": {"formula": "InSe", "space_group": "R3m", "lattice_lengths_A": [4.022, 4.022, 25.297], "face": "(0001)", "cells_in_the_ending": 1, "outer_planes_before_relaxing": "Se, In at 1.3 Å", "on_the_relaxed_bare_face": "each element's outermost atom lies at a depth of 0.0 Å for Se and 1.3 Å for In", "hse06_gap_eV": 1.12, "r2scan_rvv10_gap_without_spin_orbit_coupling_eV": 0.8, "spin_orbit_coupling_included": true, "bare_ionisation_energy_eV": 5.68, "bare_electron_affinity_eV": 4.56}, "film": {"formula": "SrGd2O4", "space_group": "Pnma", "lattice_lengths_A": [10.054, 3.45, 11.98], "face": "(001)", "cells_in_the_ending": 1, "outer_planes_before_relaxing": "O, O at 0.4 Å, Sr at 0.8 Å, Gd₂ at 1.3 Å", "on_the_relaxed_bare_face": "each element's outermost atom lies at a depth of 0.0 Å for O, 0.8 Å for Sr and 0.9 Å for Gd", "note": "The lattice lengths are the unstrained crystal's, and the bare levels the strained film's.", "hse06_gap_eV": 5.09, "r2scan_rvv10_gap_without_spin_orbit_coupling_eV": 4.07, "spin_orbit_coupling_included": true, "bare_ionisation_energy_eV": 6.16, "bare_electron_affinity_eV": 1.07}, "fit": "2 cells of SrGd₂O₄(001) on 5 of InSe(0001), with [010] along [10-10], in 70.0 Å² and 172 atoms; the film is strained by +0.9% and +0.0% in the plane and −0.1% along its normal", "values": {"valence_offset_eV": -0.7, "conduction_offset_eV": 3.27, "work_of_separation_J_per_m2": 0.38, "shortest_distance_across_A": 2.96, "interface_dipole_eV": -0.22, "alignment": "straddling (type I), with the lower conduction edge in InSe and the higher valence edge in InSe"}, "standard_errors": {}, "definitions": {"valence_offset_eV": "The film's valence edge less the substrate's.", "conduction_offset_eV": "The film's conduction edge less the substrate's.", "work_of_separation_J_per_m2": "The energy to part the interface into two relaxed slabs, with the film still strained.", "shortest_distance_across_A": "The shortest distance between an atom of the substrate and one of the film.", "interface_dipole_eV": "How far joining raises the film's levels against the substrate's, from where a common vacuum level puts them."}, "search": ["the learned potential PET-MAD, with D3's dispersion, relaxed 32 placings, and has a work of separation of 0.53 J/m² for this one", "InSe ends, before relaxing and in one cell of its face, in Se, In at 1.3 Å", "SrGd₂O₄ ends, before relaxing and in one cell of its face, in O, O at 0.4 Å, Sr at 0.8 Å, Gd₂ at 1.3 Å", "the potential has no spin, and was given Y in place of Gd"], "other_endings": [], "bonding": "shortest distance across 2.96 Å (O–Se, the film's atom first); contacts within 1.17 times their covalent radii and 0.7 Å of both atoms' shortest: Gd–Se 1.4 per nm² at 3.36 Å, Sr–Se 1.4 per nm² at 3.51 Å", "structure": {"cell_A": [[0.0, 6.966, 0.0], [-10.055, -3.483, 0.0], [0.0, 0.0, 60.48]], "symbols": "Se In In Se Se In In Se Se In In Se Se In In Se Se In In Se Se In In Se Se In In Se Se In In Se Se In In Se Se In In Se Se In In Se Se In In Se Se In In Se Se In In Se Se In In Se O O Sr Gd Gd O O O O Gd Gd Sr O O O O Sr Gd Gd O O O O Gd Gd Sr O O O O Sr Gd Gd O O O O Gd Gd Sr O O O O Sr Gd Gd O O O O Gd Gd Sr O O O O Sr Gd Gd O O O O Gd Gd Sr O O O O Sr Gd Gd O O O O Gd Gd Sr O O O O Sr Gd Gd O O O O Gd Gd Sr O O O O Sr Gd Gd O O O O Gd Gd Sr O O", "substrate_atoms": 60, "positions_from_the_learned_potential_A": [[-6.03, 3.49, 6.75], [-8.04, 2.33, 8.02], [-8.04, 2.32, 10.82], [-4.02, 0.0, 12.09], [-8.04, 2.32, 15.19], [-6.03, 1.16, 16.46], [-6.03, 1.16, 19.25], [-8.04, 2.32, 20.52], [-6.03, 1.16, 23.62], [-8.05, -0.0, 24.87], [-10.05, -3.47, 27.63], [-6.05, 1.17, 28.99], [-2.01, 3.49, 6.75], [-4.02, 2.33, 8.02], [-4.02, 2.32, 10.82], [-0.0, 0.0, 12.09], [-4.02, 2.32, 15.19], [-2.01, 1.16, 16.46], [-2.01, 1.16, 19.25], [-4.02, 2.32, 20.52], [-2.01, 1.16, 23.62], [-4.02, 0.01, 24.9], [-6.04, 3.47, 27.66], [-1.94, 1.15, 28.95], [-4.02, 0.01, 6.75], [-6.03, -1.15, 8.02], [-6.03, -1.16, 10.82], [-2.01, 3.48, 12.09], [-6.03, -1.16, 15.19], [-4.02, 4.64, 16.46], [-4.02, 4.64, 19.25], [-6.03, -1.16, 20.52], [-4.02, 4.64, 23.62], [-6.04, 3.48, 24.87], [-8.02, -0.01, 27.68], [-4.07, 4.62, 28.95], [-8.04, 0.01, 6.75], [-10.05, -1.15, 8.02], [-0.0, 2.32, 10.82], [-6.03, 3.48, 12.09], [-0.0, 2.32, 15.19], [-8.04, -2.32, 16.46], [-8.04, -2.32, 19.25], [0.0, 2.32, 20.52], [-8.04, -2.32, 23.62], [-10.05, 3.48, 24.85], [-2.07, 3.47, 27.68], [-8.06, -2.33, 29.01], [-10.05, -3.48, 6.75], [-2.01, 5.81, 8.02], [-2.01, 5.81, 10.82], [-8.04, 0.0, 12.09], [-2.01, 5.81, 15.19], [-10.06, 1.16, 16.46], [0.0, 4.64, 19.25], [-2.01, 5.81, 20.52], [-0.0, 4.64, 23.62], [-2.01, 3.49, 24.89], [-4.01, -0.02, 27.72], [-0.01, 4.63, 28.96], [-7.8, 2.67, 53.73], [-0.86, 4.42, 53.09], [-5.59, 2.67, 52.98], [-8.71, 0.93, 52.81], [-2.05, 6.16, 52.61], [-3.73, 0.93, 52.52], [-6.62, 0.93, 51.5], [-9.28, 2.67, 51.13], [-2.34, 6.16, 50.49], [-3.87, 0.93, 50.1], [-7.32, 2.67, 50.05], [-0.45, 4.42, 49.72], [-5.14, 2.67, 49.3], [-7.95, 0.93, 48.86], [-2.93, 4.41, 48.06], [-0.17, 6.14, 47.62], [-5.55, 0.94, 47.27], [-2.3, 6.15, 46.82], [-8.88, 0.88, 46.81], [-7.36, 2.69, 46.42], [-4.33, 2.62, 45.7], [-1.78, 4.45, 45.24], [-8.8, 0.9, 44.52], [-7.28, 2.71, 44.14], [-3.81, 0.92, 44.13], [-0.55, 6.13, 43.68], [-5.94, 0.93, 43.32], [-3.19, 2.66, 42.88], [-8.21, 2.66, 42.08], [-0.91, 4.41, 41.63], [-5.58, 2.65, 41.28], [-8.83, 0.92, 40.83], [-2.25, -0.78, 40.82], [-3.77, 0.9, 40.43], [-6.8, 0.97, 39.71], [-9.36, 2.62, 39.25], [-2.34, -0.79, 38.54], [-3.85, 0.88, 38.15], [-7.33, 2.67, 38.14], [-0.53, 4.43, 37.69], [-5.19, 2.66, 37.33], [-7.95, 0.93, 36.89], [-2.8, 4.42, 36.23], [-0.1, 6.15, 35.7], [-5.56, 0.93, 35.21], [-2.27, 6.16, 34.98], [-8.94, 0.92, 34.85], [-7.42, 2.67, 34.46], [-4.23, 2.7, 33.96], [-1.6, 4.42, 33.5], [-8.82, 0.92, 32.45], [-7.19, 2.66, 32.33], [-3.71, 0.94, 32.32], [-0.63, 6.16, 31.93], [-5.92, 0.92, 32.24], [-2.91, 2.69, 31.32], [-7.8, -0.81, 53.73], [-0.86, 0.93, 53.09], [-5.59, -0.81, 52.98], [-8.71, -2.55, 52.81], [-2.05, 2.68, 52.61], [-3.73, 4.41, 52.52], [-6.62, 4.41, 51.5], [-9.28, -0.81, 51.13], [-2.34, 2.67, 50.49], [-3.87, 4.41, 50.1], [-7.32, -0.81, 50.05], [-0.45, 0.94, 49.72], [-5.14, -0.81, 49.3], [-7.95, -2.55, 48.86], [-2.93, 0.93, 48.06], [-0.17, 2.66, 47.62], [-5.55, 4.42, 47.27], [-2.3, 2.67, 46.82], [-8.88, -2.6, 46.81], [-7.36, -0.79, 46.42], [-4.33, -0.86, 45.7], [-1.78, 0.97, 45.24], [-8.8, -2.58, 44.52], [-7.28, -0.77, 44.14], [-3.81, 4.41, 44.13], [-0.55, 2.65, 43.68], [-5.94, 4.41, 43.32], [-3.19, -0.82, 42.88], [-8.21, -0.82, 42.08], [-0.91, 0.93, 41.63], [-5.58, -0.83, 41.28], [-8.83, -2.56, 40.83], [-2.25, 2.71, 40.82], [-3.77, 4.38, 40.43], [-6.8, 4.45, 39.71], [-9.36, -0.86, 39.25], [-2.34, 2.69, 38.54], [-3.85, 4.36, 38.15], [-7.33, -0.82, 38.14], [-0.53, 0.94, 37.69], [-5.19, -0.82, 37.33], [-7.95, -2.55, 36.89], [-2.8, 0.93, 36.23], [-0.1, 2.67, 35.7], [-5.55, 4.42, 35.25], [-2.27, 2.68, 34.98], [-8.94, -2.56, 34.85], [-7.42, -0.82, 34.46], [-4.23, -0.83, 33.97], [-1.63, 0.94, 33.5], [-8.85, -2.56, 32.5], [-7.2, -0.82, 32.33], [-3.74, 4.43, 32.28], [-0.64, 2.68, 31.9], [-5.94, 4.41, 32.03], [-2.89, -0.79, 31.32]], "relaxed_positions_A": [[-6.03, 3.49, 6.75], [-8.04, 2.33, 8.02], [-8.04, 2.32, 10.82], [-4.02, 0.0, 12.09], [-8.04, 2.32, 15.19], [-6.03, 1.16, 16.46], [-6.03, 1.16, 19.25], [-8.04, 2.32, 20.52], [-6.03, 1.16, 23.62], [-8.05, 0.0, 24.88], [-10.06, -3.47, 27.62], [-6.03, 1.16, 28.93], [-2.01, 3.49, 6.75], [-4.02, 2.33, 8.02], [-4.02, 2.32, 10.82], [0.0, 0.0, 12.09], [-4.02, 2.32, 15.19], [-2.01, 1.16, 16.46], [-2.01, 1.16, 19.25], [-4.02, 2.32, 20.52], [-2.01, 1.16, 23.62], [-4.02, 0.0, 24.91], [-6.01, 3.48, 27.66], [-1.95, 1.14, 28.95], [-4.02, 0.01, 6.75], [-6.03, -1.15, 8.02], [-6.03, -1.16, 10.82], [-2.01, 3.48, 12.09], [-6.03, -1.16, 15.19], [-4.02, 4.64, 16.46], [-4.02, 4.64, 19.25], [-6.03, -1.16, 20.52], [-4.02, 4.64, 23.62], [-6.04, 3.48, 24.88], [-8.01, -0.01, 27.66], [-4.04, 4.62, 28.95], [-8.04, 0.01, 6.75], [-10.05, -1.15, 8.02], [0.0, 2.32, 10.82], [-6.03, 3.48, 12.09], [0.0, 2.32, 15.19], [-8.04, -2.32, 16.46], [-8.04, -2.32, 19.25], [0.0, 2.32, 20.52], [-8.04, -2.32, 23.62], [-10.05, 3.48, 24.86], [-2.04, 3.45, 27.71], [-8.05, -2.34, 28.95], [-10.05, -3.48, 6.75], [-2.01, 5.81, 8.02], [-2.01, 5.81, 10.82], [-8.04, 0.0, 12.09], [-2.01, 5.81, 15.19], [-10.06, 1.16, 16.46], [0.0, 4.64, 19.25], [-2.01, 5.81, 20.52], [0.0, 4.64, 23.62], [-2.01, 3.49, 24.91], [-3.99, -0.04, 27.72], [0.02, 4.64, 28.94], [-7.86, 2.69, 53.87], [-0.92, 4.44, 53.22], [-5.65, 2.69, 53.12], [-8.77, 0.95, 52.95], [-2.11, 6.18, 52.75], [-3.79, 0.95, 52.66], [-6.68, 0.95, 51.64], [-9.34, 2.69, 51.27], [-2.4, 6.17, 50.63], [-3.93, 0.94, 50.24], [-7.38, 2.69, 50.19], [-0.51, 4.44, 49.86], [-5.2, 2.69, 49.43], [-8.01, 0.95, 49.0], [-2.98, 4.43, 48.2], [-0.22, 6.16, 47.76], [-5.61, 0.96, 47.41], [-2.36, 6.17, 46.96], [-8.94, 0.9, 46.95], [-7.42, 2.71, 46.56], [-4.39, 2.64, 45.84], [-1.84, 4.47, 45.38], [-8.86, 0.92, 44.66], [-7.34, 2.73, 44.28], [-3.87, 0.94, 44.27], [-0.61, 6.15, 43.82], [-6.0, 0.95, 43.46], [-3.25, 2.68, 43.02], [-8.27, 2.68, 42.22], [-0.97, 4.43, 41.77], [-5.64, 2.67, 41.42], [-8.89, 0.94, 40.97], [-2.31, -0.76, 40.96], [-3.83, 0.92, 40.57], [-6.86, 0.99, 39.85], [-9.42, 2.64, 39.39], [-2.39, -0.78, 38.67], [-3.91, 0.9, 38.29], [-7.39, 2.68, 38.28], [-0.59, 4.44, 37.83], [-5.25, 2.68, 37.47], [-8.01, 0.95, 37.03], [-2.9, 4.44, 36.3], [-0.15, 6.17, 35.81], [-5.57, 0.95, 35.39], [-2.32, 6.17, 35.05], [-8.97, 0.95, 34.97], [-7.39, 2.69, 34.58], [-4.31, 2.72, 33.96], [-1.62, 4.44, 33.55], [-8.83, 0.94, 32.54], [-7.17, 2.69, 32.42], [-3.74, 0.96, 32.33], [-0.62, 6.17, 32.03], [-5.93, 0.94, 32.04], [-2.85, 2.71, 31.3], [-7.86, -0.79, 53.87], [-0.92, 0.95, 53.22], [-5.65, -0.79, 53.12], [-8.77, -2.53, 52.95], [-2.11, 2.7, 52.75], [-3.79, 4.43, 52.66], [-6.68, 4.43, 51.64], [-9.34, -0.79, 51.27], [-2.4, 2.69, 50.63], [-3.93, 4.43, 50.24], [-7.38, -0.79, 50.19], [-0.51, 0.96, 49.86], [-5.2, -0.79, 49.43], [-8.01, -2.53, 49.0], [-2.98, 0.95, 48.2], [-0.22, 2.68, 47.76], [-5.61, 4.44, 47.41], [-2.36, 2.68, 46.96], [-8.94, -2.58, 46.95], [-7.42, -0.77, 46.56], [-4.39, -0.84, 45.84], [-1.84, 0.99, 45.38], [-8.86, -2.56, 44.66], [-7.34, -0.76, 44.28], [-3.87, 4.43, 44.27], [-0.61, 2.67, 43.82], [-6.0, 4.43, 43.46], [-3.25, -0.8, 43.02], [-8.27, -0.8, 42.22], [-0.97, 0.95, 41.77], [-5.64, -0.81, 41.42], [-8.89, -2.54, 40.97], [-2.31, 2.73, 40.96], [-3.83, 4.4, 40.57], [-6.86, 4.47, 39.85], [-9.42, -0.84, 39.39], [-2.39, 2.71, 38.67], [-3.91, 4.38, 38.29], [-7.39, -0.8, 38.28], [-0.59, 0.96, 37.83], [-5.25, -0.81, 37.47], [-8.01, -2.53, 37.03], [-2.91, 0.95, 36.29], [-0.15, 2.69, 35.81], [-5.57, 4.44, 35.42], [-2.32, 2.7, 35.05], [-8.97, -2.54, 34.97], [-7.39, -0.8, 34.58], [-4.31, -0.81, 33.96], [-1.64, 0.96, 33.56], [-8.85, -2.54, 32.57], [-7.17, -0.81, 32.41], [-3.77, 4.45, 32.29], [-0.62, 2.7, 32.03], [-5.95, 4.43, 31.87], [-2.84, -0.77, 31.3]], "largest_force_eV_per_A": 0.069}, "run_times": ["structure search with the learned potential PET-MAD and D3 (172 atoms): 212 s on 16 vCPUs (Intel Xeon).", "r²SCAN+rVV10 potentials and edges of a bulk crystal in our DFT code (4 atoms): 8 s on 16 vCPUs (Intel Xeon).", "HSE06 band edges of a bulk crystal in our DFT code (4 atoms): 13 s on 16 vCPUs (AMD EPYC).", "r²SCAN+rVV10 potentials and edges of a bulk crystal in our DFT code (28 atoms): 7 s on 16 vCPUs (AMD EPYC).", "HSE06 band edges of a bulk crystal in our DFT code (28 atoms): 85 s on 60 vCPUs (AMD EPYC).", "r²SCAN+rVV10 relaxation of a slab in our DFT code, 4 runs (112 to 172 atoms): 648 to 12,516 s each on 16 vCPUs (AMD EPYC).", "r²SCAN+rVV10 single point of a slab in our DFT code, 2 runs (112 to 172 atoms): 293 to 5,606 s each on 16 vCPUs (Intel Xeon).", "r²SCAN+rVV10 relaxation of a slab in our DFT code (60 atoms): 56 s on 16 vCPUs (AMD EPYC).", "r²SCAN+rVV10 single point of a slab in our DFT code (60 atoms): 34 s on 16 vCPUs (AMD EPYC)."]}